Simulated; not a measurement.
{"series": "Adsorption of the compounds MF4 on 4H-SiC(0001), with one OH on each top Si atom", "what_changes": "the central atom M", "about": "These values are gathered from the members' own records, and the series may have further members that aren't given here. A pair of members is compared in the methods that have both. The methods disagree on it if two put it in opposite orders, each by more than any stated margin, and it's otherwise too close to tell if one is within that margin. Signs are counted likewise. A percentage is null where the mean size is within the margin. Agreement between methods doesn't show that they're right.", "quantities": [{"quantity": "adsorption energy, in eV", "methods_and_checks": ["Plane-wave PAW DFT, with one adsorbate in a periodic slab's cell. A learned potential proposed the poses, r²SCAN+rVV10 relaxed the best, and the other functionals took its lowest structure, which they relaxed again on metals and left as it was elsewhere, so another form may be lower in them. Each value is for the lowest structure found in which the adsorbate stays whole, counted from the clean slab and the free adsorbate, and is negative for binding. A member that reacted in every start, or in effect in its lowest structure, is missing. Reactions weren't searched for and no barrier was calculated, so a member with no remark on a lower product may be only metastable too. Members can also differ in their cell, as each one's coverage shows, and unlike surfaces in their slab's thickness and in how fully they're ended."], "members": [{"member": "CF4", "note": "1.0 per nm²; no bond to the surface; its class is unchecked against measurements", "r²SCAN+rVV10": -0.23, "rev-vdW-DF2": -0.16, "RPBE-D3": -0.14, "HSE06-D3": -0.14, "ωB97M-V": -0.21}, {"member": "SiF4", "note": "1.0 per nm²; hydrogen-bonded; its class is unchecked against measurements", "r²SCAN+rVV10": -0.33, "rev-vdW-DF2": -0.23, "RPBE-D3": -0.23, "HSE06-D3": -0.29, "ωB97M-V": -0.31}, {"member": "HfF4", "note": "1.0 per nm²; Hf bonded to the surface's O at 2.40 Å, hydrogen-bonded; its class is unchecked against measurements", "r²SCAN+rVV10": -1.87, "rev-vdW-DF2": -1.45, "RPBE-D3": -1.1, "HSE06-D3": -1.76, "ωB97M-V": -1.83}], "agreement": {"margin": 0.05, "all methods": {"on_each_member's_sign": {"agree": 3, "disagree": 0}, "on_each_pair's_order": {"agree": 3, "disagree": 0}}, "rev-vdW-DF2 against r²SCAN+rVV10": {"on_each_member's_sign": {"agree": 3, "disagree": 0}, "on_each_pair's_order": {"agree": 3, "disagree": 0}, "mean_difference": 0.197, "mean_absolute_difference_as_percent_of_the_mean_size": 24.3, "mean_absolute_difference_in_changes_between_members_as_percent_of_their_mean_size": 21.3}, "RPBE-D3 against r²SCAN+rVV10": {"on_each_member's_sign": {"agree": 3, "disagree": 0}, "on_each_pair's_order": {"agree": 3, "disagree": 0}, "mean_difference": 0.32, "mean_absolute_difference_as_percent_of_the_mean_size": 39.5, "mean_absolute_difference_in_changes_between_members_as_percent_of_their_mean_size": 41.5}, "HSE06-D3 against r²SCAN+rVV10": {"on_each_member's_sign": {"agree": 3, "disagree": 0}, "on_each_pair's_order": {"agree": 3, "disagree": 0}, "mean_difference": 0.08, "mean_absolute_difference_as_percent_of_the_mean_size": 9.9, "mean_absolute_difference_in_changes_between_members_as_percent_of_their_mean_size": 4.3}, "ωB97M-V against r²SCAN+rVV10": {"on_each_member's_sign": {"agree": 3, "disagree": 0}, "on_each_pair's_order": {"agree": 3, "disagree": 0}, "mean_difference": 0.0267, "mean_absolute_difference_as_percent_of_the_mean_size": 3.3, "mean_absolute_difference_in_changes_between_members_as_percent_of_their_mean_size": 1.2}}}]}